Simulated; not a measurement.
{"property": "nucleation of a metal on a surface: a small cluster, flat against heaped", "metal": "Ru", "atoms": 2, "substrate": "bare IrO₂(110)", "series": ["Ru clusters on bare IrO₂(110), by the number of atoms", "Clusters of 2 atoms on bare IrO₂(110), by the metal", "Clusters of 2 Ru atoms, by the substrate"], "slab": "The slab was cut from the bulk crystal, with 3 trilayers. The lowest is held at the bulk's places. Its cell has 108 atoms. This thin slab shears by about 0.2 Å across its rows, which a thick one may not.", "method": "Plane-wave PAW DFT, with a dipole correction, a 3×3 k-mesh and 0.15 eV of Gaussian smearing, from which the energies are extrapolated to none. r²SCAN+rVV10 (cutoff 570 eV) chose the structures. RPBE (510 eV) and PBEsol (510 eV) relaxed those again wherever they give a value, with no wider search. All are on r²SCAN+rVV10's lattice. In the DFT code each final energy had a search for lower electronic states with collinear spins, which doesn't try every magnetic order. There is no spin–orbit, zero-point or thermal term, and no vibrations were calculated. The free atom is in each method's lowest state, which needn't be the real atom's.", "search": "The learned potentials PET-MAD-S v1.6.0 and PET-OMat-S v1.0.0 (with D3) and a third one relaxed 350 random, grown and altered starts, and any that split or came within 4.3 Å of its periodic image was dropped. r²SCAN+rVV10 at 450 eV on a 2×2 k-mesh shifted off Γ began to relax 8 of their low structures, and went on with 2, of which 2 had the full settings. A potential also chose some of the relaxations' steps, but every structure here ends on DFT's own forces (at most 0.06 eV/Å, or 0.08 in the other relaxed methods).", "definitions": "A cluster is heaped if an atom sits on top of others, or stands over 1.2 Å above one and clearly further from the slab, so an upright one counts. Any other is called flat, and can be tilted, puckered or even three-dimensional. Either may be a saddle. One under which a bond of the slab has parted counts apart, as reacted. Reactions, alloying and defects weren't searched for. But for their difference, the energies are of the lower of flat and heaped, and a positive binding is a gain.", "known_errors": "This method missed our own marks against measurements. In r²SCAN+rVV10, dimers' binding on metals had a median error of 47% (0.09 eV; always guessing the measured median gives 34%), too strong in 6 of 14, with the right sign in 10 of 11 changes over 0.1 eV. Lone atoms' binding, nearly all on metals, had a median error of 26% (0.53 eV; always guessing the measured median gives 15%), too strong in 21 of 26, with the right sign in 48 of 62 changes over 0.1 eV. Whether the flat cluster of six is the lower gave the observed wetting in 50 of 59 pairs, and wrongly said 'wets' in 9 and 'does not wet' in 0, while guessing that metals alone are wetted gets 50. No nitride, silica or passivated face was among these. A search of twice the effort from another seed, on 25 random pairs of this sort, ended over 0.1 eV lower for 8 of 129 structures and as much higher for 1 (by at most 1.2 eV, or 11% of that one's binding against free atoms). It found 6 forms that the first hadn't, and missed 3. With a denser mesh (and a metal one layer thicker) or a wider sheet, the binding per atom of 12 clusters of four against free atoms moved by at most 0.09 eV (2%). Heaped less flat moved by at most 0.11 eV (10% of its mean size), but for one case whose new search missed the lowest heap, by 2.0 eV.", "doubts": ["Some of these results are doubtful; see the notes after them."], "energies_eV": {"binding per atom, against lone adatoms": {"r²SCAN+rVV10": 0.77, "RPBE": 0.91, "PBEsol": 0.92}, "binding of the last atom, against a lone adatom": {"r²SCAN+rVV10": 1.54, "RPBE": 1.82, "PBEsol": 1.84}, "energy per atom over the bulk metal": {"r²SCAN+rVV10": 1.6, "RPBE": 1.67, "PBEsol": 2.06}, "binding per atom, against free atoms": {"r²SCAN+rVV10": 5.07, "RPBE": 4.31, "PBEsol": 5.71}}, "agreement_on_the_sign": {"binding per atom, against lone adatoms": "all 3 methods agree"}, "forms_not_found": {"heaped": "The potentials' search gave no heaped structure, so DFT tried none."}, "structures_in_r²SCAN+rVV10": {"surface_cell_ang": [[11.4, 0.0], [-4.37, 10.52]], "flat": {"shape": "a line", "raised_atoms": 0, "distances_between_neighbours_ang": [2.32], "each_atom's_nearest_in_the_slab_ang": ["O 1.94", "O 1.94"], "heights_over_the_clean_slab's_highest_atom_but_H_ang": [0.9, 0.9], "largest_move_of_a_slab_atom_but_H_ang": 0.43, "bader_charge_e": 1.2, "atoms'_Hirshfeld_moments_muB": [1.5, 1.5], "moment_of_the_cell_muB": 2.0, "work_function_eV": 4.96, "binding_within_the_cluster_lifted_off_and_frozen_eV": 2.76, "binding_of_that_frozen_cluster_to_the_slab_eV": 7.38, "distance_to_its_periodic_image_ang": 9.6, "atoms_from_its_middle_ang": ["Ru 0.96 -0.64 0.00", "Ru -0.96 0.64 0.00"], "nearest_slab_atoms_ang": ["O 0.32 -2.30 -0.78", "O -2.25 -0.59 -0.78", "Ir 1.96 0.14 -2.07", "Ir -0.63 1.87 -2.07", "O 0.01 0.02 -2.53", "O 2.66 -1.74 -2.13", "O -2.63 1.79 -2.13", "Ir -1.07 -1.61 -2.13", "O 1.35 2.03 -2.01"]}}, "lone_adatom": {"binding_against_the_free_atom_eV": {"r²SCAN+rVV10": 4.3, "RPBE": 3.4, "PBEsol": 4.79}, "in_r²SCAN+rVV10": {"each_atom's_nearest_in_the_slab_ang": ["O 1.96"], "heights_over_the_clean_slab's_highest_atom_but_H_ang": [0.88], "largest_move_of_a_slab_atom_but_H_ang": 0.54, "bader_charge_e": 0.78, "atoms'_Hirshfeld_moments_muB": [2.4], "moment_of_the_cell_muB": 1.5, "work_function_eV": 5.26}}, "free_atom's_unpaired_electrons": {"r²SCAN+rVV10": 4.0, "RPBE": 4.0, "PBEsol": 4.0}, "bulk_metal_cohesive_energy_eV": {"r²SCAN+rVV10": 6.67, "RPBE": 5.98, "PBEsol": 7.77}, "clean_slab_in_r²SCAN+rVV10": {"work_function_eV": 6.09}, "notes_on_the_results": {"doubts": ["Under the lone adatom, a slab atom over 4.5 Å away moved by 0.5 Å, so its energy may include a change of the surface itself."]}, "run_times": ["relaxations with a learned potential, and not DFT, 6 runs (109 to 110 atoms): 2 to 15 s each on one shared H100.", "search for a cluster's structures on the learned potential PET-MAD-S v1.6.0, 2 runs (109 to 110 atoms): 309 to 481 s each on 8 vCPUs (AMD EPYC, Intel Xeon).", "search for a cluster's structures on the learned potential PET-OMat-S v1.0.0, 2 runs (109 to 110 atoms): 304 to 595 s each on 8 vCPUs (AMD EPYC).", "r²SCAN+rVV10 points of a first look at a cluster, in the DFT code, 10 runs (109 to 110 atoms): 159 to 387 s each on 16 vCPUs (AMD EPYC, AMD EPYC 9755, Intel Xeon, Intel Xeon 6975P-C).", "r²SCAN+rVV10 points of a first look at a cluster (first steps chosen on PET-MAD-S v1.6.0, corrected to them), in the DFT code, 3 runs (109 to 110 atoms): 264 to 528 s each on 16 vCPUs (AMD EPYC, Intel Xeon).", "r²SCAN+rVV10 points of a first look at a cluster (first steps chosen on PET-OMat-S v1.0.0, corrected to them), in the DFT code, 3 runs (109 to 110 atoms): 240 to 256 s each on 16 vCPUs (Intel Xeon).", "r²SCAN+rVV10 points that relax a cluster, in the DFT code, 3 runs (109 to 110 atoms): 289 to 3,327 s each on 16 vCPUs (Intel Xeon).", "r²SCAN+rVV10 points that relax a cluster, with the search for lower states (first steps chosen on PET-MAD-S v1.6.0, corrected to them), in the DFT code (110 atoms): 1,233 s on 32 vCPUs (AMD EPYC 9755).", "r²SCAN+rVV10 points that relax a cluster, with the search for lower states, in the DFT code, 2 runs (109 to 110 atoms): 1,243 to 1,801 s each on 32 vCPUs (AMD EPYC 9755, Intel Xeon).", "RPBE points that relax a cluster, with the search for lower states (first steps chosen on PET-MAD-S v1.6.0, corrected to them), in the DFT code (110 atoms): 512 s on 32 vCPUs (AMD EPYC 9755).", "PBEsol points that relax a cluster, with the search for lower states (first steps chosen on PET-MAD-S v1.6.0, corrected to them), in the DFT code (110 atoms): 517 s on 32 vCPUs (AMD EPYC 9755).", "r²SCAN+rVV10 single points of a cluster lifted off its slab, with the search for lower states, in the DFT code (2 atoms): 247 s on 8 vCPUs (Intel Xeon).", "r²SCAN+rVV10 relaxation of a clean slab (108 atoms): 4,514 s on 16 vCPUs (AMD EPYC 9755).", "test of whether clusters break a slab's bonds, on the learned potential PET-MAD-S v1.6.0 (112 atoms): 433 s on 4 vCPUs (AMD EPYC).", "test of whether clusters break a slab's bonds, on the learned potential PET-OMat-S v1.0.0 (112 atoms): 352 s on 4 vCPUs (AMD EPYC).", "drawing of a cluster's random starts, 14 runs (109 to 114 atoms): 3 to 4 s each on 4 vCPUs (AMD EPYC, Intel Xeon).", "r²SCAN+rVV10 points that relax a cluster (first steps chosen on PET-OMat-S v1.0.0, corrected to them), in the DFT code (109 atoms): 431 s on 16 vCPUs (Intel Xeon).", "RPBE relaxation of a clean slab, 2 runs (108 atoms): 358 to 567 s each on 16 vCPUs (AMD EPYC, Intel Xeon).", "RPBE points that relax a cluster, with the search for lower states, in the DFT code (109 atoms): 1,307 s on 32 vCPUs (AMD EPYC).", "PBEsol relaxation of a clean slab, 2 runs (108 atoms): 120 to 948 s each on 16 vCPUs (Intel Xeon, Intel Xeon 6975P-C).", "PBEsol points that relax a cluster, with the search for lower states, in the DFT code (109 atoms): 2,345 s on 32 vCPUs (Intel Xeon).", "r²SCAN+rVV10 single point of a clean slab, with the search for lower states, in the DFT code (108 atoms): 3,350 s on 16 vCPUs (Intel Xeon).", "r²SCAN+rVV10 states of a free atom in the DFT code (1 atoms): 60 s on 8 vCPUs (AMD EPYC).", "r²SCAN+rVV10 relaxation of a bulk metal in the DFT code (2 atoms): 21 s on 8 vCPUs (AMD EPYC).", "RPBE single point of a clean slab, with the search for lower states, in the DFT code (108 atoms): 561 s on 16 vCPUs (AMD EPYC).", "RPBE states of a free atom in the DFT code (1 atoms): 18 s on 8 vCPUs (AMD EPYC).", "RPBE relaxation of a bulk metal in the DFT code (2 atoms): 10 s on 8 vCPUs (AMD EPYC).", "PBEsol single point of a clean slab, with the search for lower states, in the DFT code (108 atoms): 1,038 s on 16 vCPUs (Intel Xeon Platinum 8488C).", "PBEsol states of a free atom in the DFT code (1 atoms): 14 s on 8 vCPUs (AMD EPYC).", "PBEsol relaxation of a bulk metal in the DFT code (2 atoms): 10 s on 8 vCPUs (AMD EPYC)."]}